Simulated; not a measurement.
{"series": "Local modes of an interstitial F paired with another defect, in wurtzite GaN", "what_changes": "the partner, with the pair's charge", "about": "These values are gathered from the members' own records, and the series may have further members that aren't given here. A pair of members is compared in the methods that have both. The methods disagree on it if two put it in opposite orders, each by more than any stated margin, and it's otherwise too close to tell if one is within that margin. Signs are counted likewise. A percentage is null where the mean size is within the margin. Agreement between methods doesn't show that they're right.", "quantities": [{"quantity": "the harmonic wavenumber of the highest local vibrational mode of the defect's light atoms and their neighbours, in cm⁻¹", "methods_and_checks": ["Plane-wave PAW DFT in VASP, by finite displacements, in cells of 64 to 224 sites. Each method relaxes the defect itself, on one fixed lattice. A mode counts as local only outside the host's phonon bands, so a defect with none may still vibrate faster than one whose mode lies in a gap between them. Another method's value is for the mode that is highest in r²SCAN, though it may not be that method's own highest. It's r²SCAN's value times their ratio, which may be from a smaller cell or fewer k-points. A small v is a vacancy. For modes of heavier atoms, r²SCAN passed a check against 45 measured lines in semiconductors, with none in an oxide. It found no mode for one. Its harmonic values of the rest were 2.0% off on average and 9% at worst, and its changes between defects in one host were 8% off, with the right sign in 269 of the 270 that were over 3%. HSE06 was about 2% off, and PBEsol and RPBE 3 to 4% too low."], "members": [{"member": "v_Ga–F_i(-2)", "note": "In r²SCAN it lies 17% above the host's phonon bands. The light atom with the largest share is F (44%), which is nearest to N at 1.46 Å.", "r²SCAN": 871.0, "HSE06": 977.0, "PBEsol": 849.0, "RPBE": 829.0}, {"member": "Be_Ga–F_i(0)", "note": "In r²SCAN it lies 4% above the host's phonon bands, but so near them that the longest longitudinal optical waves, which the cell lacks, may reach it. The light atom with the largest share is F (11%), which is nearest to N at 1.53 Å and Be at 1.62 Å.", "r²SCAN": 774.0, "PBEsol": 743.0, "RPBE": 752.0}, {"member": "O_N–F_i(0)", "note": "In r²SCAN it lies 6% above the host's phonon bands, but so near them that the longest longitudinal optical waves, which the cell lacks, may reach it. It's mostly a motion of the atoms about the light ones.", "r²SCAN": 785.0, "HSE06": 771.0, "PBEsol": 757.0, "RPBE": 779.0}, {"member": "F_i–F_i(-1)", "note": "In r²SCAN it lies in the gap between the host's phonon bands, from 342 to 538 cm⁻¹. The light atom with the largest share is F (12%), which is nearest to Ga at 1.92 Å and Ga at 2.21 Å. The defect has another mode, which lies higher and above the bands, but has no value here.", "r²SCAN": 492.0, "HSE06": 494.0, "PBEsol": 465.0, "RPBE": 474.0}, {"member": "F_i–F_i(-2)", "note": "In r²SCAN it lies in the gap between the host's phonon bands, from 342 to 538 cm⁻¹. The light atom with the largest share is F (32%), which is nearest to Ga at 1.91 Å and Ga at 2.18 Å. The defect has another mode, which lies higher and above the bands, but has no value here.", "r²SCAN": 481.0, "HSE06": 471.0, "PBEsol": 460.0, "RPBE": 460.0}, {"member": "Mg_Ga–F_i(0)", "note": "In r²SCAN it lies 9% above the host's phonon bands. The light atom with the largest share is F (55%), which is nearest to N at 1.50 Å and Mg at 1.86 Å.", "r²SCAN": 806.0, "HSE06": 939.0, "PBEsol": 760.0, "RPBE": 755.0}, {"member": "Si_Ga–F_i(0)", "note": "In r²SCAN it lies 14% above the host's phonon bands. The light atom with the largest share is F (10%), which is nearest to Si at 1.80 Å and Ga at 2.01 Å.", "r²SCAN": 844.0, "HSE06": 846.0, "PBEsol": 821.0, "RPBE": 837.0}, {"member": "P_N–F_i(+1)", "note": "In r²SCAN it lies 4% above the host's phonon bands, but so near them that the longest longitudinal optical waves, which the cell lacks, may reach it. The light atom with the largest share is F (49%), which is nearest to P at 1.67 Å and Ga at 1.94 Å.", "r²SCAN": 775.0, "HSE06": 800.0, "PBEsol": 741.0, "RPBE": 743.0}, {"member": "P_N–F_i(-1)", "note": "In r²SCAN it lies 9% above the host's phonon bands. It's mostly a motion of the atoms about the light ones. Its form may be metastable in r²SCAN.", "r²SCAN": 809.0, "HSE06": 810.0, "PBEsol": 784.0, "RPBE": 797.0}, {"member": "S_N–F_i(0)", "note": "In r²SCAN it lies 6% above the host's phonon bands. It's mostly a motion of the atoms about the light ones.", "r²SCAN": 790.0, "HSE06": 790.0, "PBEsol": 764.0, "RPBE": 778.0}, {"member": "Ca_Ga–F_i(-1)", "note": "In r²SCAN it lies 15% above the host's phonon bands. It's mostly a motion of the atoms about the light ones.", "r²SCAN": 851.0, "HSE06": 854.0, "PBEsol": 792.0, "RPBE": 811.0}, {"member": "Ca_Ga–F_i(-2)", "note": "In r²SCAN it lies 10% above the host's phonon bands. It's mostly a motion of the atoms about the light ones.", "r²SCAN": 819.0, "HSE06": 821.0, "PBEsol": 793.0, "RPBE": 807.0}, {"member": "Zn_Ga–F_i(-1)", "note": "In r²SCAN it lies 4% above the host's phonon bands, but so near them that the longest longitudinal optical waves, which the cell lacks, may reach it. It's mostly a motion of the atoms about the light ones.", "r²SCAN": 773.0, "HSE06": 772.0, "PBEsol": 746.0, "RPBE": 760.0}, {"member": "Zn_Ga–F_i(0)", "note": "In r²SCAN it lies 3% above the host's phonon bands, but so near them that the longest longitudinal optical waves, which the cell lacks, may reach it. The light atom with the largest share is F (38%), which is nearest to N at 1.52 Å and Zn at 1.94 Å. Its form may be metastable in r²SCAN.", "r²SCAN": 766.0, "HSE06": 883.0}, {"member": "Ge_Ga–F_i(0)", "note": "In r²SCAN it lies 9% above the host's phonon bands. It's mostly a motion of the atoms about the light ones.", "r²SCAN": 809.0, "HSE06": 811.0, "PBEsol": 783.0, "RPBE": 798.0}, {"member": "Cd_Ga–F_i(-1)", "note": "In r²SCAN it lies 13% above the host's phonon bands. It's mostly a motion of the atoms about the light ones.", "r²SCAN": 842.0, "HSE06": 845.0, "RPBE": 813.0}, {"member": "In_Ga–F_i(-1)", "note": "In r²SCAN it lies 12% above the host's phonon bands. It's mostly a motion of the atoms about the light ones.", "r²SCAN": 831.0, "HSE06": 831.0, "PBEsol": 803.0, "RPBE": 818.0}, {"member": "Sn_Ga–F_i(+1)", "note": "In r²SCAN it lies 2% above the host's phonon bands, but so near them that the longest longitudinal optical waves, which the cell lacks, may reach it. It's mostly a motion of the atoms about the light ones.", "r²SCAN": 759.0, "HSE06": 758.0, "PBEsol": 733.0, "RPBE": 745.0}, {"member": "Sn_Ga–F_i(0)", "note": "In r²SCAN it lies 10% above the host's phonon bands. It's mostly a motion of the atoms about the light ones.", "r²SCAN": 814.0, "HSE06": 814.0, "PBEsol": 787.0, "RPBE": 801.0}], "agreement": {"margin": 10.0, "all methods": {"on_each_member's_sign": {"agree": 19, "disagree": 0}, "on_each_pair's_order": {"agree": 115, "disagree": 23, "too_close_to_tell": 32}}, "HSE06 against r²SCAN": {"on_each_member's_sign": {"agree": 18, "disagree": 0}, "on_each_pair's_order": {"agree": 116, "disagree": 15, "too_close_to_tell": 22}, "mean_difference": 20.6, "mean_absolute_difference_as_percent_of_the_mean_size": 3.0, "mean_absolute_difference_in_changes_between_members_as_percent_of_their_mean_size": 41.0}, "RPBE against r²SCAN": {"on_each_member's_sign": {"agree": 18, "disagree": 0}, "on_each_pair's_order": {"agree": 123, "disagree": 2, "too_close_to_tell": 28}, "mean_difference": -20.4, "mean_absolute_difference_as_percent_of_the_mean_size": 2.6, "mean_absolute_difference_in_changes_between_members_as_percent_of_their_mean_size": 14.5}, "PBEsol against r²SCAN": {"on_each_member's_sign": {"agree": 17, "disagree": 0}, "on_each_pair's_order": {"agree": 110, "disagree": 1, "too_close_to_tell": 25}, "mean_difference": -29.5, "mean_absolute_difference_as_percent_of_the_mean_size": 3.8, "mean_absolute_difference_in_changes_between_members_as_percent_of_their_mean_size": 8.6}}}]}